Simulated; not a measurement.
{"material": "P4₂/nmc Nb₄O₅(100) on I-43d Th₃Sb₄(110)", "family": "metals on semiconductors and insulators", "design": {"substrate": "Th3Sb4", "film": "Nb4O5", "fit": 1}, "method": "One abrupt interface between two stoichiometric slabs in vacuum, at 0 K, with the film strained to the substrate. Indices are on the axes of each space group's standard setting. Each crystal was relaxed beforehand in r²SCAN+rVV10 in VASP. The learned potential PET-MAD ranked its faces and endings, and with D3 chose the arrangement, and but for magnetic metals and some other magnets set the film's thinning and inner displacements and each slab's far face, which DFT holds as they are. r²SCAN+rVV10 in our DFT code (PAW, 480 eV, dipole correction) relaxed up to 6 Å on each side of the interface, and the same atoms of each slab alone, for up to three pairs of endings. The values are those of the pair with the highest work of separation less the cost of its two cuts, which is the potential's less what the bare slabs gain in DFT. Band edges are those of the unstrained bulk crystals in HSE06, plus any spin–orbit shift from r²SCAN in VASP, lined up by the atoms' potentials in each slab's middle, and followed to the interface along any field there.", "check_against_measurements": {"summary": "The barriers were compared with published measurements on 249 pairs, whatever face was measured and with a pair's two barriers related by its measured gap, and were 0.45 eV off for electrons and 0.53 for holes (root mean square), with the largest misses on wide gaps. Their differences between two substrates under one metal beat predicting none, though for electrons only narrowly without the gaps of over 5 eV, but those between two metals on one substrate didn't: they were 0.44 eV off against 0.38, though 70% of those measured at 0.2 eV or more had the right sign. The works were compared with those of 62 pairs, mostly from liquid drops on ceramics or glass and then raised by 28% (the median by which the solid metals' calculated surface energies exceed their liquids' measured surface tensions), and were 0.76 J/m² too high on average, most of all on nitrides, SiC and diamond, and their differences were worse than predicting none (1.04 against 0.54 J/m²). The dipole is unchecked. Where two metals' barriers were calculated to differ by 0.65 eV or more, the measured difference was typically a third of that, so a ranking of metals is the calculation's, and may not hold in real contacts. The 25 electron barriers that were calculated at 0.6 eV or less, with 1.5 eV or more for holes, were 0.5 eV too low on average. About a fifth of the library was added after this comparison: most of its magnets, ordered alloys and semimetals, every crystal of over 24 atoms, and those with Pr, Nd or a noble gas. Eleven electron barriers with those metals, seven of them Cr's, were then 0.77 eV off, or 0.43 without Cr on BN, which was 2.2 eV too low. Three more were stopped unfinished.", "properties": {"electron barrier": {"bar": "missed, with an error in a change of substrate of 0.63 eV, against a bar of 0.40 and 1.31 for predicting no change", "least_change_taken_as_resolved": "0.65 eV"}, "hole barrier": {"bar": "missed, with an error in a change of substrate of 0.80 eV, against a bar of 0.40 and 1.71 for predicting no change", "least_change_taken_as_resolved": "0.8 eV"}}, "failed": {"a barrier's change between two metals on one substrate": "an error of 0.44 eV, against a bar of 0.40 and 0.38 for predicting no change", "work of separation": "an error in a change of 1.04 J/m², against a bar of 0.45 and 0.54 for predicting no change"}}, "known_limit": "Against measurements of liquid metals on crystals with a gap, this method's works of separation did worse than predicting no change. They are those of ideal, clean faces, and can be many times the measured ones, above all on diamond, SiC and nitrides.", "warnings": ["Nothing tests how far the two crystals would react in time, or whether this interface could be grown. Other faces, endings or oxygen contents can give very different values."], "caution": "Some of these results are doubtful; see the notes after them.", "substrate": {"formula": "Th3Sb4", "space_group": "I-43d", "lattice_lengths_A": [9.432, 9.432, 9.432], "face": "(110)", "cells_in_the_ending": 1, "outer_planes_before_relaxing": "Sb, ThSb at 0.9 Å, Th at 1.7 Å, ThSb at 2.4 Å (the cut goes through a plane of Sb₂, and leaves it partly filled, with Sb)", "on_the_relaxed_bare_face": "each element's outermost atom lies at a depth of 0.0 Å for Sb and 1.0 Å for Th", "hse06_gap_eV": 0.14, "r2scan_rvv10_gap_without_spin_orbit_coupling_eV": 0.24, "spin_orbit_coupling_included": true, "bare_ionisation_energy_eV": 4.61, "bare_electron_affinity_eV": 4.47}, "film": {"formula": "Nb4O5", "space_group": "P4_2/nmc", "lattice_lengths_A": [6.645, 6.645, 4.8], "face": "(100)", "cells_in_the_ending": 1, "outer_planes_before_relaxing": "Nb₂O, NbO₂ at 1.4 Å, NbO₂ at 1.9 Å", "on_the_relaxed_bare_face": "each element's outermost atom lies at a depth of 0.0 Å for O and 1.2 Å for Nb", "note": "The lattice lengths are the unstrained crystal's, and the bare levels the strained film's.", "bare_work_function_eV": 4.26}, "fit": "2 cells of Nb₄O₅(100) on 1 of Th₃Sb₄(110), with [01-1] along [1-1-1], in 62.9 Å² and 121 atoms; the film is strained by +0.4% and −1.8% in the plane and +0.9% along its normal", "values": {"electron_barrier_eV": -0.26, "hole_barrier_eV": 0.39, "work_of_separation_J_per_m2": 2.68, "shortest_distance_across_A": 2.2, "interface_dipole_eV": 0.04}, "standard_errors": {"electron_barrier_eV": 0.26, "hole_barrier_eV": 0.26, "interface_dipole_eV": 0.26}, "definitions": {"electron_barrier_eV": "The substrate's conduction edge less the Fermi level.", "hole_barrier_eV": "The Fermi level less the substrate's valence edge.", "work_of_separation_J_per_m2": "The energy to part the interface into two relaxed slabs, with the film still strained.", "shortest_distance_across_A": "The shortest distance between an atom of the substrate and one of the film.", "interface_dipole_eV": "How far joining raises the film's levels against the substrate's, from where a common vacuum level puts them.", "standard_errors": "Rough allowances for tied endings, a field in a slab, charge in r²SCAN's bands or a semimetal's gap on the k-mesh. They aren't statistical, and leave out the method's own error."}, "search": ["the learned potential PET-MAD, with D3's dispersion, relaxed 48 placings of 3 pairs of endings, and has a work of separation of 2.91 J/m² for this one", "Th₃Sb₄ ends, before relaxing and in one cell of its face, in Sb, ThSb at 0.9 Å, Th at 1.7 Å, ThSb at 2.4 Å (the cut goes through a plane of Sb₂, and leaves it partly filled, with Sb)", "Nb₄O₅ ends, before relaxing and in one cell of its face, in Nb₂O, NbO₂ at 1.4 Å, NbO₂ at 1.9 Å"], "other_endings": ["in the same DFT with Nb₄O₅ ending in NbO₂, Nb₂O at 1.4 Å, NbO₂ at 2.8 Å, which ranks 0.92 J/m² behind: electron barrier −0.13 eV, hole barrier 0.26 eV, dipole −0.26 eV and work of separation 1.80 J/m², with a bare work function of 4.09 eV for Nb₄O₅ and O–Th nearest across (its joined cell's furthest atom, of O, moved 0.65 Å; less sure, for charge in r²SCAN's own bands and a negative barrier)", "in the same DFT with Nb₄O₅ ending in NbO₂, NbO₂ at 0.6 Å, Nb₂O at 2.0 Å, which ranks 1.14 J/m² behind: electron barrier −0.23 eV, hole barrier 0.36 eV, dipole −1.05 eV and work of separation 1.60 J/m², with a bare work function of 3.19 eV for Nb₄O₅ and O–Th nearest across (its joined cell's furthest atom, of Sb, moved 0.74 Å; less sure, for charge in r²SCAN's own bands and a negative barrier)"], "bonding": "shortest distance across 2.20 Å (O–Th, the film's atom first); contacts within 1.17 times their covalent radii and 0.7 Å of both atoms' shortest: O–Th 3.2 per nm² at 2.20–2.25 Å, Nb–Sb 14.3 per nm² at 2.80–3.42 Å", "structure": {"cell_A": [[8.169, 0.0, 0.0], [-2.723, 7.701, 0.0], [0.0, 0.0, 50.4]], "symbols": "Sb Th Sb Th Sb Th Sb Sb Th Sb Th Sb Th Sb Sb Th Sb Th Sb Th Sb Sb Th Sb Th Sb Th Sb Sb Th Sb Th Sb Th Sb Sb Th Sb Th Sb Th Sb Sb Th Sb Th Sb Th Sb Nb O O O O Nb Nb Nb O Nb O O O O Nb Nb Nb O Nb O O O O Nb Nb Nb O Nb O O O O Nb Nb Nb O Nb O O O O Nb Nb Nb O Nb O O O O Nb Nb Nb O Nb O O O O Nb Nb Nb O Nb O O O O Nb Nb Nb O", "substrate_atoms": 49, "positions_from_the_learned_potential_A": [[1.76, 0.18, 7.02], [1.97, 7.52, 8.05], [6.0, 2.66, 7.9], [6.0, 5.68, 8.82], [2.9, 4.56, 9.0], [0.72, 2.25, 9.32], [2.8, 0.01, 10.43], [6.89, 0.05, 10.38], [4.75, 2.5, 11.06], [-0.88, 4.38, 11.38], [2.07, 5.74, 11.92], [1.8, 2.54, 12.56], [-2.04, 7.22, 12.79], [5.88, 0.7, 13.62], [4.52, 4.55, 13.62], [-0.68, 3.37, 14.46], [0.43, 6.39, 14.69], [3.4, 1.93, 15.29], [0.43, 0.62, 15.89], [3.4, 6.26, 16.13], [5.5, 3.85, 16.96], [1.42, 3.85, 16.96], [-0.68, 6.26, 17.79], [4.52, 0.62, 18.02], [-0.68, 1.93, 18.63], [4.52, 6.39, 19.23], [3.4, 3.37, 19.46], [0.43, 4.55, 20.29], [1.8, 0.7, 20.29], [2.04, 7.22, 21.13], [5.88, 2.54, 21.36], [-2.04, 5.78, 21.96], [3.16, 4.47, 22.56], [0.68, 2.41, 22.8], [2.78, 0.0, 23.63], [6.86, 0.0, 23.63], [4.76, 2.41, 24.46], [-0.94, 4.45, 24.61], [1.98, 5.76, 25.34], [1.77, 2.48, 26.01], [-1.99, 7.16, 26.04], [6.03, 0.72, 26.85], [4.44, 4.6, 26.95], [-0.85, 3.46, 27.65], [0.25, 6.31, 28.25], [3.67, 1.86, 28.67], [0.74, 2.3, 30.08], [3.23, 6.4, 29.41], [5.46, 4.06, 30.31], [0.42, 2.43, 43.07], [4.91, 0.32, 43.38], [5.1, 5.97, 43.38], [6.64, 2.06, 42.87], [0.72, 0.48, 42.87], [5.62, 4.02, 42.77], [-2.29, 6.72, 41.53], [5.36, 1.31, 41.53], [3.69, 7.06, 41.42], [5.61, 4.0, 40.14], [6.59, 2.11, 40.05], [0.78, 0.45, 40.06], [4.86, 0.45, 39.59], [5.24, 5.96, 39.58], [0.39, 2.4, 39.45], [-2.56, 7.41, 38.14], [6.09, 1.28, 38.14], [5.04, 3.19, 38.15], [0.4, 2.41, 36.78], [4.84, 0.45, 36.72], [5.24, 5.94, 36.72], [6.6, 2.09, 36.22], [0.76, 0.45, 36.24], [5.6, 3.97, 36.19], [-2.34, 6.69, 34.83], [5.34, 1.26, 34.79], [3.63, 7.01, 34.77], [5.58, 4.02, 33.44], [6.57, 2.16, 33.37], [0.75, 0.51, 33.47], [4.86, 0.46, 32.82], [5.22, 6.01, 32.93], [0.4, 2.45, 32.84], [-2.52, 7.5, 31.56], [6.16, 1.35, 31.48], [4.95, 0.63, 30.0], [3.14, 6.28, 43.07], [-0.54, 4.17, 43.38], [2.38, 2.12, 43.38], [1.2, 5.91, 42.87], [3.44, 4.33, 42.87], [2.9, 0.17, 42.77], [3.15, 2.87, 41.53], [-0.09, 5.16, 41.53], [0.97, 3.21, 41.42], [2.88, 0.15, 40.14], [1.14, 5.96, 40.05], [3.5, 4.3, 40.06], [-0.59, 4.3, 39.59], [2.51, 2.11, 39.58], [3.11, 6.25, 39.45], [2.89, 3.56, 38.14], [0.64, 5.13, 38.14], [-0.41, 7.04, 38.15], [3.13, 6.26, 36.78], [-0.61, 4.3, 36.72], [2.52, 2.09, 36.72], [1.16, 5.93, 36.22], [3.48, 4.29, 36.23], [2.87, 0.12, 36.17], [3.12, 2.84, 34.8], [-0.08, 5.13, 34.79], [0.92, 3.17, 34.78], [2.87, 0.13, 33.41], [1.15, 5.95, 33.33], [3.49, 4.34, 33.41], [-0.58, 4.32, 32.88], [2.5, 2.13, 32.88], [3.12, 6.29, 32.76], [2.87, 3.67, 31.53], [0.5, 5.16, 31.34], [-0.51, 6.94, 31.57]], "relaxed_positions_A": [[1.76, 0.18, 7.02], [1.97, 7.52, 8.05], [6.0, 2.66, 7.9], [6.0, 5.68, 8.82], [2.9, 4.56, 9.0], [0.72, 2.25, 9.32], [2.8, 0.01, 10.43], [6.89, 0.05, 10.38], [4.75, 2.5, 11.06], [-0.88, 4.38, 11.38], [2.07, 5.74, 11.92], [1.8, 2.54, 12.56], [-2.04, 7.22, 12.79], [5.88, 0.7, 13.62], [4.52, 4.55, 13.62], [-0.68, 3.37, 14.46], [0.43, 6.39, 14.69], [3.4, 1.93, 15.29], [0.43, 0.62, 15.89], [3.4, 6.26, 16.13], [5.5, 3.85, 16.96], [1.42, 3.85, 16.96], [-0.68, 6.26, 17.79], [4.52, 0.62, 18.02], [-0.68, 1.93, 18.63], [4.52, 6.39, 19.23], [3.4, 3.37, 19.46], [0.43, 4.55, 20.29], [1.8, 0.7, 20.29], [2.04, 7.22, 21.13], [5.88, 2.54, 21.36], [-2.04, 5.78, 21.96], [3.16, 4.47, 22.56], [0.68, 2.41, 22.8], [2.78, 0.0, 23.63], [6.86, 0.0, 23.63], [4.76, 2.41, 24.46], [-0.93, 4.45, 24.63], [2.02, 5.75, 25.35], [1.78, 2.51, 26.01], [-1.98, 7.19, 26.03], [6.06, 0.69, 26.9], [4.46, 4.62, 26.97], [-0.85, 3.48, 27.68], [0.2, 6.37, 28.23], [3.69, 1.85, 28.73], [0.76, 2.35, 30.11], [3.13, 6.33, 29.52], [5.46, 4.09, 30.37], [0.44, 2.43, 43.11], [4.93, 0.32, 43.42], [5.12, 5.97, 43.42], [6.66, 2.06, 42.91], [0.74, 0.48, 42.91], [5.64, 4.01, 42.81], [-2.27, 6.72, 41.57], [5.38, 1.31, 41.57], [3.71, 7.06, 41.46], [5.63, 4.0, 40.18], [6.61, 2.11, 40.09], [0.8, 0.45, 40.1], [4.88, 0.45, 39.63], [5.26, 5.96, 39.62], [0.41, 2.4, 39.49], [-2.54, 7.4, 38.18], [6.11, 1.28, 38.18], [5.06, 3.19, 38.18], [0.43, 2.41, 36.82], [4.86, 0.45, 36.75], [5.27, 5.94, 36.76], [6.62, 2.09, 36.25], [0.79, 0.45, 36.28], [5.62, 3.97, 36.21], [-2.3, 6.69, 34.86], [5.36, 1.27, 34.83], [3.66, 7.02, 34.8], [5.61, 4.02, 33.5], [6.61, 2.15, 33.42], [0.75, 0.52, 33.52], [4.85, 0.48, 32.87], [5.26, 5.99, 32.97], [0.44, 2.46, 32.89], [-2.52, 7.51, 31.64], [6.15, 1.34, 31.54], [4.95, 0.62, 30.04], [3.16, 6.28, 43.11], [-0.52, 4.17, 43.42], [2.4, 2.11, 43.42], [1.22, 5.91, 42.91], [3.46, 4.33, 42.91], [2.92, 0.16, 42.81], [3.18, 2.87, 41.57], [-0.06, 5.16, 41.57], [0.99, 3.21, 41.46], [2.91, 0.15, 40.18], [1.17, 5.96, 40.09], [3.52, 4.3, 40.1], [-0.57, 4.3, 39.63], [2.54, 2.11, 39.62], [3.13, 6.25, 39.49], [2.91, 3.55, 38.18], [0.66, 5.13, 38.18], [-0.38, 7.04, 38.18], [3.15, 6.26, 36.82], [-0.58, 4.3, 36.75], [2.54, 2.09, 36.76], [1.18, 5.95, 36.26], [3.51, 4.29, 36.27], [2.9, 0.13, 36.2], [3.15, 2.85, 34.85], [-0.07, 5.14, 34.83], [0.96, 3.18, 34.81], [2.89, 0.16, 33.44], [1.16, 5.99, 33.36], [3.51, 4.36, 33.49], [-0.55, 4.31, 32.93], [2.53, 2.16, 32.91], [3.14, 6.32, 32.83], [2.9, 3.7, 31.58], [0.52, 5.19, 31.42], [-0.47, 6.98, 31.58]], "largest_force_eV_per_A": 0.063}, "notes_on_the_results": {"warnings": ["Th₃Sb₄'s bare levels, and so the dipole, are those of its partly filled plane, and may be far from a real surface's. So may the line-up, where the crystals hardly bond.", "The Fermi level has reached r²SCAN's own conduction band, whose carriers hold it back, so the barriers are less sure. The edges are read just behind the relaxed atoms.", "A negative barrier's size isn't reliable, since the edges were corrected after the charge had settled, and the k-mesh misses the band's extremum. It means that there is little or no barrier, and that the other is about the gap.", "The joined cell has rearranged, moving an atom of Sb in Th₃Sb₄ by 2.0 Å and an atom of O in Nb₄O₅ by 2.9 Å, and another search could end elsewhere.", "The crystals have begun to react or mix, and the values include that. These atoms have lost at least half of their shortest bonds to their own crystal, and are bonded to the other: 1 Sb of Th₃Sb₄ (from Th to Nb) and 1 O of Nb₄O₅ (from Nb to Th).", "Alone, the slab of Nb₄O₅ has rearranged, moving an atom of O by 1.3 Å. Its bare levels are that slab's, and the work is measured against it."]}, "run_times": ["structure search with the learned potential PET-MAD and D3 (121 atoms): 369 s on 16 vCPUs (AMD EPYC).", "r²SCAN+rVV10 potentials and edges of a bulk crystal in our DFT code (14 atoms): 9 s on 16 vCPUs (AMD EPYC).", "HSE06 band edges of a bulk crystal in our DFT code (14 atoms): 110 s on 16 vCPUs (Intel Xeon).", "r²SCAN+rVV10 relaxation of a slab in our DFT code, 7 runs (49 to 121 atoms): 61 to 512 s each on 16 vCPUs (AMD EPYC, Intel Xeon).", "r²SCAN+rVV10 single point of a slab in our DFT code, 7 runs (49 to 121 atoms): 31 to 350 s each on 16 vCPUs (AMD EPYC)."]}